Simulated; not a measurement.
{"material": "R-3c Ga₂O₃(10-11) on I4/mmm Na₂HgO₂(001)", "family": "junctions of semiconductors and insulators", "design": {"substrate": "Na2HgO2", "film": "Ga2O3 R-3c", "fit": 1}, "method": "One abrupt interface between two stoichiometric slabs in vacuum, at 0 K, with the film strained to the substrate. Indices are on the axes of each space group's standard setting. Each crystal was relaxed beforehand in r²SCAN+rVV10 in VASP. The learned potential PET-MAD ranked its faces and endings, and with D3 chose the arrangement, and but for magnetic metals and some other magnets set the film's thinning and inner displacements and each slab's far face, which DFT holds as they are. r²SCAN+rVV10 in our DFT code (PAW, 480 eV, dipole correction) relaxed up to 6 Å on each side of the interface, and the same atoms of each slab alone, for up to three pairs of endings. The values are those of the pair with the highest work of separation less the cost of its two cuts, which is the potential's less what the bare slabs gain in DFT. Band edges are those of the unstrained bulk crystals in HSE06, plus any spin–orbit shift from r²SCAN in VASP, lined up by the atoms' potentials in each slab's middle, and followed to the interface along any field there.", "check_against_measurements": {"summary": "The valence offsets were compared with published measurements on 103 pairs, whatever face was measured, and the conduction offsets on 40, many of them derived from measured gaps. They were 0.91 and 0.93 eV off (root mean square). Half of the valence offsets were within 0.38 eV, but 19 missed by over 1 eV, and the worst by 3.9 eV. Sorted afterwards, those with a face that is said to be made neutral by a partly filled plane, or with a warning of a field, did no better than predicting no change, and those with a gap of over 6 eV were about 1.2 eV off. The work and the dipole are unchecked. About a fifth of the library was added after this comparison: most of its magnets, ordered alloys and semimetals, every crystal of over 24 atoms, and those with Pr, Nd or a noble gas.", "properties": {"valence offset": {"bar": "missed, with a mean error in a change of 0.92 eV, against a bar of 0.35 and 1.76 for predicting no change", "least_change_taken_as_resolved": "0.95 eV"}, "conduction offset": {"bar": "missed, with a mean error in a change of 0.70 eV, against a bar of 0.35 and 1.42 for predicting no change", "least_change_taken_as_resolved": "0.95 eV"}}}, "known_limit": "Our DFT code often warns that a k-mesh, which is shifted off Γ, lacks the crystal's symmetry. For 107 bulk crystals with that warning, the HSE06 gaps were within 0.1 eV of VASP's. Its effect on the slabs is untested.", "warnings": ["Nothing tests how far the two crystals would react in time, or whether this interface could be grown. Other faces, endings or oxygen contents can give very different values."], "substrate": {"formula": "Na2HgO2", "space_group": "I4/mmm", "lattice_lengths_A": [3.349, 3.349, 13.312], "face": "(001)", "cells_in_the_ending": 1, "outer_planes_before_relaxing": "Na, O at 0.4 Å, Hg at 2.4 Å", "on_the_relaxed_bare_face": "each element's outermost atom lies at a depth of 0.0 Å for Na, 0.3 Å for O and 2.3 Å for Hg", "hse06_gap_eV": 2.79, "r2scan_rvv10_gap_without_spin_orbit_coupling_eV": 1.97, "spin_orbit_coupling_included": true, "bare_ionisation_energy_eV": 4.48, "bare_electron_affinity_eV": 1.69}, "film": {"formula": "Ga2O3", "space_group": "R-3c", "lattice_lengths_A": [4.985, 4.985, 13.421], "face": "(10-11)", "cells_in_the_ending": 1, "outer_planes_before_relaxing": "O, Ga at 0.4 Å, O at 0.8 Å, Ga at 1.2 Å", "on_the_relaxed_bare_face": "each element's outermost atom lies at a depth of 0.0 Å for O and 0.8 Å for Ga", "note": "The lattice lengths are the unstrained crystal's, and the bare levels the strained film's.", "hse06_gap_eV": 4.63, "r2scan_rvv10_gap_without_spin_orbit_coupling_eV": 3.53, "spin_orbit_coupling_included": true, "bare_ionisation_energy_eV": 9.11, "bare_electron_affinity_eV": 4.48}, "fit": "2 cells of Ga₂O₃(10-11) on 4 of Na₂HgO₂(001), with [1-210] along [1-10], in 44.9 Å² and 150 atoms; the film is strained by +0.8% and −5.0% in the plane and +2.2% along its normal", "values": {"valence_offset_eV": -2.43, "conduction_offset_eV": -0.59, "work_of_separation_J_per_m2": 0.68, "shortest_distance_across_A": 1.92, "interface_dipole_eV": 2.21, "alignment": "staggered (type II), with the lower conduction edge in Ga₂O₃ and the higher valence edge in Na₂HgO₂"}, "standard_errors": {}, "definitions": {"valence_offset_eV": "The film's valence edge less the substrate's.", "conduction_offset_eV": "The film's conduction edge less the substrate's.", "work_of_separation_J_per_m2": "The energy to part the interface into two relaxed slabs, with the film still strained.", "shortest_distance_across_A": "The shortest distance between an atom of the substrate and one of the film.", "interface_dipole_eV": "How far joining raises the film's levels against the substrate's, from where a common vacuum level puts them."}, "search": ["the learned potential PET-MAD, with D3's dispersion, relaxed 32 placings, and has a work of separation of 0.80 J/m² for this one", "Na₂HgO₂ ends, before relaxing and in one cell of its face, in Na, O at 0.4 Å, Hg at 2.4 Å", "Ga₂O₃ ends, before relaxing and in one cell of its face, in O, Ga at 0.4 Å, O at 0.8 Å, Ga at 1.2 Å"], "other_endings": [], "bonding": "shortest distance across 1.92 Å (Ga–O, the film's atom first); contacts within 1.17 times their covalent radii and 0.7 Å of both atoms' shortest: Ga–O 2.2 per nm² at 1.92 Å, O–Na 13.4 per nm² at 2.25–2.69 Å, Ga–Na 2.2 per nm² at 2.99 Å", "structure": {"cell_A": [[3.349, 3.349, 0.0], [-6.698, 6.698, 0.0], [0.0, 0.0, 51.84]], "symbols": "Na O Hg O Na Na O Hg O Na Na O Hg O Na Na O Hg O Na Na O Hg O Na Na O Hg O Na Na O Hg O Na Na O Hg O Na Na O Hg O Na Na O Hg O Na Na O Hg O Na Na O Hg O Na O Ga O Ga O O Ga O Ga O O Ga O Ga O O Ga O Ga O O Ga O Ga O O Ga O Ga O O Ga O Ga O O Ga O Ga O O Ga O Ga O O Ga O Ga O O Ga O Ga O O Ga O Ga O O Ga O Ga O O Ga O Ga O O Ga O Ga O O Ga O Ga O O Ga O Ga O O Ga O Ga O", "substrate_atoms": 60, "positions_from_the_learned_potential_A": [[-1.67, 5.02, 6.68], [-3.34, 3.35, 7.0], [-3.34, 3.35, 8.99], [-0.0, 6.7, 10.97], [-1.67, 5.02, 11.33], [-3.35, 3.35, 13.26], [-1.67, 5.02, 13.63], [-1.67, 5.02, 15.62], [-1.67, 5.02, 17.62], [-3.35, 3.35, 17.99], [-1.69, 5.0, 19.88], [-3.35, 3.36, 20.2], [-0.07, 6.48, 22.17], [-0.15, 6.29, 24.11], [-1.88, 4.65, 24.41], [-5.02, 5.02, 6.68], [-3.34, 6.7, 7.0], [-3.34, 6.7, 8.99], [-3.35, 6.7, 10.97], [-5.02, 5.02, 11.33], [-3.35, 6.7, 13.26], [-1.67, 8.37, 13.63], [-5.02, 5.02, 15.62], [-5.02, 5.02, 17.62], [-3.35, 6.7, 17.99], [-5.02, 5.04, 19.99], [-3.38, 6.76, 20.17], [-3.32, 6.69, 22.16], [-3.24, 6.57, 24.1], [-4.72, 4.75, 24.7], [-5.02, 8.37, 6.68], [-6.69, 6.7, 7.0], [-6.69, 6.7, 8.99], [3.35, 3.35, 10.97], [1.67, 1.67, 11.33], [0.0, 0.0, 13.26], [1.67, 1.67, 13.63], [-5.02, 8.37, 15.62], [-5.02, 8.37, 17.62], [0.0, 0.0, 17.99], [1.68, 1.7, 20.18], [-0.01, 0.05, 21.07], [-6.58, 6.75, 23.07], [-6.23, 6.5, 25.1], [-4.55, 8.07, 25.19], [-1.67, 1.67, 6.68], [0.01, 3.35, 7.0], [0.01, 3.35, 8.99], [-0.0, 3.35, 10.97], [-1.67, 1.67, 11.33], [0.0, 3.35, 13.26], [1.67, 5.02, 13.63], [-1.67, 1.67, 15.62], [-1.67, 1.67, 17.62], [0.0, 3.35, 17.99], [1.67, 5.01, 20.0], [0.03, 3.35, 20.24], [-0.06, 3.17, 22.23], [-0.17, 2.9, 24.18], [1.25, 4.8, 25.01], [0.73, 4.26, 45.16], [-2.04, 2.41, 44.39], [-2.16, 4.23, 44.24], [-3.97, 4.67, 43.9], [-2.08, 6.96, 43.52], [0.23, 5.67, 42.8], [-1.52, 5.15, 42.6], [-3.45, 5.15, 42.09], [-1.76, 2.03, 41.55], [-1.11, 3.75, 41.27], [-1.66, 6.34, 40.82], [-4.36, 4.68, 40.41], [0.7, 4.97, 39.94], [-1.26, 4.93, 39.57], [-2.97, 4.29, 39.16], [-0.53, 3.15, 38.72], [-2.25, 2.51, 38.3], [-0.87, 5.8, 37.89], [-4.16, 4.43, 37.48], [-3.52, 6.14, 37.05], [-2.39, 3.7, 36.62], [-1.75, 5.41, 36.2], [-1.7, 7.39, 35.79], [-1.99, 2.31, 35.37], [-0.36, 5.02, 34.95], [-2.94, 5.56, 34.52], [-4.65, 4.92, 34.1], [-1.6, 3.19, 33.69], [-1.54, 5.16, 33.27], [-0.91, 6.88, 32.85], [0.23, 4.43, 32.42], [-2.45, 2.77, 32.0], [-2.43, 4.74, 31.64], [-4.39, 4.71, 31.2], [-1.07, 2.38, 30.73], [-0.3, 6.29, 30.29], [-2.02, 5.63, 30.06], [-3.91, 5.62, 29.52], [-2.26, 2.5, 29.0], [-1.7, 4.26, 28.79], [-2.12, 7.02, 28.05], [0.46, 3.39, 27.82], [0.16, 5.25, 27.31], [-1.66, 5.41, 27.27], [-3.16, 4.8, 26.48], [-4.29, 5.94, 45.16], [-3.72, 7.43, 44.39], [-3.83, 9.26, 44.24], [1.05, 3.0, 43.9], [-0.41, 1.94, 43.52], [-4.79, 7.34, 42.8], [-6.55, 6.83, 42.6], [1.58, 3.47, 42.09], [-3.44, 7.06, 41.55], [-2.78, 8.78, 41.27], [0.01, 1.32, 40.82], [0.67, 3.01, 40.41], [-4.32, 6.64, 39.94], [-6.28, 6.6, 39.57], [2.05, 2.61, 39.16], [-2.21, 8.17, 38.72], [-3.92, 7.53, 38.3], [-5.89, 7.48, 37.89], [0.86, 2.75, 37.48], [1.5, 4.47, 37.05], [-4.07, 8.72, 36.62], [-0.08, 0.39, 36.2], [-0.02, 2.36, 35.79], [-3.67, 7.33, 35.37], [-5.38, 6.69, 34.95], [2.09, 3.88, 34.52], [0.37, 3.24, 34.1], [-3.27, 8.21, 33.69], [0.13, 0.14, 33.27], [0.77, 1.85, 32.85], [-4.8, 6.11, 32.42], [-4.14, 7.81, 32.0], [2.61, 3.08, 31.6], [0.64, 3.02, 31.2], [-2.73, 7.42, 30.74], [-5.33, 7.96, 30.29], [-0.34, 0.59, 29.92], [1.05, 3.92, 29.53], [-3.94, 7.59, 28.99], [-3.38, 9.3, 28.66], [-0.53, 1.86, 28.05], [-4.45, 5.17, 27.76], [-4.82, 6.98, 27.37], [-0.0, 0.27, 26.93], [1.64, 3.09, 26.52]], "relaxed_positions_A": [[-1.67, 5.02, 6.68], [-3.34, 3.35, 7.0], [-3.34, 3.35, 8.99], [-0.0, 6.7, 10.97], [-1.67, 5.02, 11.33], [-3.35, 3.35, 13.26], [-1.67, 5.02, 13.63], [-1.67, 5.02, 15.62], [-1.67, 5.02, 17.62], [-3.35, 3.35, 17.99], [-1.69, 5.0, 19.89], [-3.36, 3.35, 20.23], [-0.07, 6.47, 22.18], [-0.13, 6.27, 24.13], [-1.85, 4.64, 24.41], [-5.02, 5.02, 6.68], [-3.34, 6.7, 7.0], [-3.34, 6.7, 8.99], [-3.35, 6.7, 10.97], [-5.02, 5.02, 11.33], [-3.35, 6.7, 13.26], [-1.67, 8.37, 13.63], [-5.02, 5.02, 15.62], [-5.02, 5.02, 17.62], [-3.35, 6.7, 17.99], [-5.01, 5.03, 19.99], [-3.39, 6.75, 20.18], [-3.33, 6.69, 22.15], [-3.26, 6.58, 24.1], [-4.72, 4.74, 24.69], [-5.02, 8.37, 6.68], [-6.69, 6.7, 7.0], [-6.69, 6.7, 8.99], [3.35, 3.35, 10.97], [1.67, 1.67, 11.33], [0.0, 0.0, 13.26], [1.67, 1.67, 13.63], [-5.02, 8.37, 15.62], [-5.02, 8.37, 17.62], [0.0, 0.0, 17.99], [1.68, 1.7, 20.17], [-0.01, 0.04, 21.13], [-6.56, 6.72, 23.12], [-6.22, 6.48, 25.16], [-4.59, 8.09, 25.17], [-1.67, 1.67, 6.68], [0.01, 3.35, 7.0], [0.01, 3.35, 8.99], [-0.0, 3.35, 10.97], [-1.67, 1.67, 11.33], [0.0, 3.35, 13.26], [1.67, 5.02, 13.63], [-1.67, 1.67, 15.62], [-1.67, 1.67, 17.62], [0.0, 3.35, 17.99], [1.67, 5.01, 20.0], [0.03, 3.34, 20.25], [-0.05, 3.14, 22.23], [-0.13, 2.85, 24.18], [1.28, 4.76, 24.96], [0.73, 4.28, 45.19], [-2.04, 2.43, 44.41], [-2.16, 4.25, 44.27], [-3.97, 4.69, 43.93], [-2.08, 6.98, 43.55], [0.23, 5.68, 42.82], [-1.53, 5.17, 42.63], [-3.45, 5.16, 42.12], [-1.76, 2.05, 41.58], [-1.11, 3.77, 41.3], [-1.66, 6.36, 40.85], [-4.36, 4.7, 40.44], [0.7, 4.98, 39.97], [-1.26, 4.94, 39.6], [-2.98, 4.3, 39.18], [-0.53, 3.17, 38.75], [-2.25, 2.53, 38.33], [-0.87, 5.82, 37.91], [-4.16, 4.45, 37.5], [-3.52, 6.16, 37.08], [-2.39, 3.72, 36.65], [-1.75, 5.43, 36.23], [-1.7, 7.4, 35.82], [-1.99, 2.33, 35.4], [-0.36, 5.04, 34.98], [-2.94, 5.57, 34.55], [-4.65, 4.93, 34.13], [-1.6, 3.21, 33.71], [-1.55, 5.18, 33.3], [-0.91, 6.89, 32.88], [0.22, 4.45, 32.45], [-2.45, 2.79, 32.01], [-2.43, 4.76, 31.67], [-4.39, 4.73, 31.22], [-1.06, 2.4, 30.77], [-0.3, 6.3, 30.33], [-2.02, 5.65, 30.07], [-3.91, 5.64, 29.55], [-2.27, 2.52, 29.02], [-1.71, 4.28, 28.82], [-2.11, 7.02, 28.1], [0.45, 3.4, 27.85], [0.16, 5.26, 27.35], [-1.66, 5.41, 27.29], [-3.17, 4.81, 26.51], [-4.29, 5.95, 45.19], [-3.72, 7.45, 44.41], [-3.83, 9.27, 44.27], [1.05, 3.02, 43.93], [-0.41, 1.96, 43.55], [-4.8, 7.36, 42.82], [-6.55, 6.84, 42.63], [1.57, 3.49, 42.12], [-3.44, 7.08, 41.58], [-2.79, 8.79, 41.3], [0.01, 1.33, 40.85], [0.66, 3.03, 40.44], [-4.32, 6.66, 39.97], [-6.28, 6.62, 39.6], [2.05, 2.63, 39.18], [-2.21, 8.19, 38.75], [-3.92, 7.55, 38.33], [-5.89, 7.5, 37.91], [0.86, 2.77, 37.5], [1.5, 4.49, 37.08], [-4.07, 8.74, 36.65], [-0.08, 0.41, 36.23], [-0.02, 2.38, 35.82], [-3.67, 7.35, 35.4], [-5.38, 6.71, 34.98], [2.08, 3.9, 34.55], [0.37, 3.26, 34.13], [-3.28, 8.23, 33.71], [0.13, 0.16, 33.3], [0.77, 1.87, 32.88], [-4.8, 6.12, 32.45], [-4.14, 7.83, 32.01], [2.61, 3.1, 31.62], [0.64, 3.04, 31.22], [-2.73, 7.44, 30.77], [-5.33, 7.97, 30.33], [-0.34, 0.62, 29.93], [1.05, 3.94, 29.56], [-3.95, 7.6, 29.02], [-3.39, 9.31, 28.69], [-0.52, 1.86, 28.11], [-4.46, 5.18, 27.78], [-4.82, 6.99, 27.41], [-0.01, 0.26, 26.95], [1.62, 3.1, 26.56]], "largest_force_eV_per_A": 0.076}, "run_times": ["structure search with the learned potential PET-MAD and D3 (150 atoms): 549 s on 16 vCPUs (AMD EPYC).", "r²SCAN+rVV10 potentials and edges of a bulk crystal in our DFT code, 2 runs (5 to 10 atoms): 4 to 5 s each on 16 vCPUs (AMD EPYC).", "HSE06 band edges of a bulk crystal in our DFT code, 2 runs (5 to 10 atoms): 7 s each on 16 vCPUs (AMD EPYC).", "r²SCAN+rVV10 relaxation of a slab in our DFT code, 3 runs (60 to 150 atoms): 77 to 572 s each on 16 vCPUs (AMD EPYC, Intel Xeon).", "r²SCAN+rVV10 single point of a slab in our DFT code, 3 runs (60 to 150 atoms): 25 to 181 s each on 16 vCPUs (AMD EPYC)."]}